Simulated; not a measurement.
{"series": "Adsorption of ethyl compounds, EtX, on Ru(0001), with a full layer of H in fcc hollows", "what_changes": "the head group X", "about": "These values are gathered from the members' own records, and the series may have further members that aren't given here. A pair of members is compared in the methods that have both. The methods disagree on it if two put it in opposite orders, each by more than any stated margin, and it's otherwise too close to tell if one is within that margin. Signs are counted likewise. A percentage is null where the mean size is within the margin. Agreement between methods doesn't show that they're right.", "quantities": [{"quantity": "adsorption energy, in eV", "methods_and_checks": ["Plane-wave PAW DFT, with one adsorbate in a periodic slab's cell. A learned potential proposed the poses, r²SCAN+rVV10 relaxed the best, and the other functionals took its lowest structure, which they relaxed again on metals and left as it was elsewhere, so another form may be lower in them. Each value is for the lowest structure found in which the adsorbate stays whole, counted from the clean slab and the free adsorbate, and is negative for binding. A member that reacted in every start, or in effect in its lowest structure, is missing. Reactions weren't searched for and no barrier was calculated, so a member with no remark on a lower product may be only metastable too. Members can also differ in their cell, as each one's coverage shows, and unlike surfaces in their slab's thickness and in how fully they're ended."], "members": [{"member": "C2H6", "note": "1.0 per nm²; no bond to the surface; its class is unchecked against measurements", "r²SCAN+rVV10": -0.23, "rev-vdW-DF2": -0.2, "vdW-DF2": -0.2}, {"member": "EtNH2", "note": "1.0 per nm²; N bonded to the surface's Ru at 2.38 Å; its class is unchecked against measurements", "r²SCAN+rVV10": -0.65, "rev-vdW-DF2": -0.56, "vdW-DF2": -0.4}, {"member": "EtOH", "note": "1.0 per nm²; no bond to the surface; its class is unchecked against measurements", "r²SCAN+rVV10": -0.39, "rev-vdW-DF2": -0.32, "vdW-DF2": -0.3}, {"member": "EtSH", "note": "1.0 per nm²; S partly bonded to the surface's Ru at 3.18 Å; its class is unchecked against measurements", "r²SCAN+rVV10": -0.45, "rev-vdW-DF2": -0.4, "vdW-DF2": -0.34}, {"member": "EtCOOH", "note": "1.0 per nm²; no bond to the surface; its class is unchecked against measurements", "r²SCAN+rVV10": -0.47, "rev-vdW-DF2": -0.38, "vdW-DF2": -0.37}, {"member": "EtI", "note": "1.0 per nm²; no bond to the surface; its class is unchecked against measurements", "r²SCAN+rVV10": -0.46, "rev-vdW-DF2": -0.4, "vdW-DF2": -0.37}], "agreement": {"margin": 0.05, "all methods": {"on_each_member's_sign": {"agree": 6, "disagree": 0}, "on_each_pair's_order": {"agree": 9, "disagree": 0, "too_close_to_tell": 6}}, "rev-vdW-DF2 against r²SCAN+rVV10": {"on_each_member's_sign": {"agree": 6, "disagree": 0}, "on_each_pair's_order": {"agree": 12, "disagree": 0, "too_close_to_tell": 3}, "mean_difference": 0.065, "mean_absolute_difference_as_percent_of_the_mean_size": 14.7, "mean_absolute_difference_in_changes_between_members_as_percent_of_their_mean_size": 18.3}, "vdW-DF2 against r²SCAN+rVV10": {"on_each_member's_sign": {"agree": 6, "disagree": 0}, "on_each_pair's_order": {"agree": 9, "disagree": 0, "too_close_to_tell": 6}, "mean_difference": 0.112, "mean_absolute_difference_as_percent_of_the_mean_size": 25.3, "mean_absolute_difference_in_changes_between_members_as_percent_of_their_mean_size": 49.8}}}]}